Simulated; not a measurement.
{"property": "how strain changes a point defect's energies", "host": "hexagonal La2O3", "formula": "La2O3", "defect": "Hf on a site of La paired with a vacancy of O", "symbol": "Hf_La–v_O", "method": "Plane-wave PAW DFT, in a supercell of 120 sites with one k-point away from Γ, Gaussian smearing of 0.01 eV and no symmetry, at 0 K and without vibrations, dispersion or spin–orbit coupling. Each charge starts from its own lowest site, structure and spin, which a search of many sites, rebonded shapes and random moves had found in r²SCAN and HSE06, without strain and with an older build. HSE06 relaxed the atoms to 0.005 eV/Å without strain, and to 0.01 at each strain of the series. DD-r²SCAN and r²SCAN each moved the atoms again, without strain. Each method has its own lattice and elastic constants, and its cutoff's middle is 510 eV in HSE06, 570 eV in DD-r²SCAN and 570 eV in r²SCAN. DD-r²SCAN is a dielectric-dependent global hybrid on r²SCAN, whose 22.5% of exact exchange is the inverse of r²SCAN's optical permittivity. Each relaxed cell was searched for lower electronic states, with an open shell's net spin held. A strained one starts from the unstrained structure and magnetic order, so another form may come lower under strain. Dipoles come from the stress less the perfect supercell's, averaged over the defect's own symmetry. Charged formation energies have Kumagai and Oba's correction, with r²SCAN's static permittivity and its slope in the strain. Their dipoles take the band edge's own slope, in place of the program's estimated offset.", "known_error": "Against measurements, and as a share of their mean size, HSE06 missed the volumes of 12 dopants in Si, Ge, GaAs and diamond by 20% on average, the pressure shifts of 16 levels in Si, Ge, GaAs and InP by 19%, and the traceless dipoles of 6 defects in Si and diamond by 26%, with every clear sign right. Most of those levels' shifts are largely the band's own. No other host was checked, and so no oxide or nitride.", "definitions": "Strain and stress are positive in tension. The conventional cell's a lies along x and its b in the plane of x and y, and tensors are listed as xx, yy, zz, yz, xz and xy. The elastic dipole is minus the formation energy's slope in the strain, with the atoms' chemical potentials fixed. The relaxation volume is that energy's slope in the pressure, where 1 Å³ is 6.24 meV/GPa. It's the crystal's change of volume at a fixed number of sites. An atom's listed neighbours are only its nearest, and may leave out bonds that are over about a tenth longer. So these volumes and the series leave out the new site that a vacancy's atom may take elsewhere, which its formation volume and enthalpy would include. A charged defect's values depend on where its electrons go, and have the Fermi level tied to the valence band's top unless they name the conduction band. Where a strain splits either edge, dipoles and slopes take its mean, while the series takes the highest valence state and the lowest conduction one. In this host two valleys of the valence band's top are nearly level, so its slope is a blend of theirs. Under biaxial strain the crystal is a film on the named plane with a free face, and under uniaxial stress a bar along the named direction with free sides, both by linear elasticity. Slopes are for the printed orientation under each equivalent plane or direction. The series takes at each sign the one that lowers the energy most, as if the defect could turn. Each charge is oriented and turned by itself, so the difference of two charges' printed slopes needn't be a level's. The values hold only for the printed form and its copies under the host's symmetry. Any form on an unlike site or along an unlike bond wasn't strained, though it can lie close in energy and have slopes of the other sign.", "notes": ["By the search it can also take the charge -3 and -2, at which it wasn't strained.", "All the methods share a supercell and k-point that needn't have the host's symmetry. Where an unpaired electron has nearly equal orbitals to choose from, that can pick one or turn the dipole.", "In HSE06 the correction for the charge's images gives +4 Å³ of the relaxation volume of the charge +3, which is less sure for that."], "host_crystal": {"space_group": "P-3m1", "a_b_c_Å": {"HSE06": [3.919, 3.919, 6.139], "DD-r²SCAN": [3.923, 3.923, 6.111], "r²SCAN": [3.935, 3.935, 6.127]}, "volume_per_atom_Å3": {"HSE06": 16.33, "DD-r²SCAN": 16.29, "r²SCAN": 16.43}, "bulk_modulus_GPa": {"HSE06": 117, "DD-r²SCAN": 121, "r²SCAN": 116}, "elastic_constants_in_HSE06_GPa": {"C11": 215, "C12": 127, "C13": 83, "C14": 35, "C24": -35, "C33": 138, "C44": 63, "C56": 35, "C66": 44}, "band_gap_eV": {"HSE06": 5.28, "DD-r²SCAN": 6.05, "r²SCAN": 4.23}, "gap_under_pressure_meV_per_GPa": {"HSE06": 5.2, "DD-r²SCAN": 3.0, "r²SCAN": 1.8}, "dipole_to_add_per_unit_charge_for_the_conduction_band_in_HSE06_eV": [3.6, 3.6, -1.3, 0.0, 0.0, 0.0]}, "states": [{"charge": 3, "net_spin_μB": 0, "structure_in_HSE06": {"point_group_within_0.1_Å": "m", "in_words": "One Hf has 6 O at 2.12 to 2.15 Å, and lies 0.19 Å from a site of La, which in the perfect crystal has 7 neighbours at a mean 2.53 Å. A site of O, which in the perfect crystal has 4 neighbours at a mean 2.38 Å, is empty, with 3 La at 2.45 to 2.48 Å and 1 Hf at 2.63 Å from its middle. The host's other largest moves are O by 0.50 Å, O by 0.49 Å, O by 0.49 Å and O by 0.49 Å.", "nearest_atoms_Å": ["Hf 0.00 0.00 -1.32", "O -1.59 -0.92 -0.25", "O 0.00 1.83 -0.24", "O 1.59 -0.92 -0.25", "O 1.56 0.91 -2.49", "O -1.56 0.91 -2.49", "O 0.00 -1.79 -2.50", "La 0.00 2.32 2.12", "La 2.04 -1.17 2.11", "La -2.04 -1.17 2.11"]}, "Bader_charges_and_volumes_in_HSE06": "Hf +2.72 e and 10.4 Å³; the perfect host's La +2.13 e and 18.6 Å³; the perfect host's O -1.42 e and 14.8 Å³", "elastic_dipole_eV": {"HSE06": [-6.7, -6.9, 1.6, 0.6, 0.0, 0.0], "DD-r²SCAN": [-9.3, -9.6, 0.7, 0.5, 0.0, 0.0], "r²SCAN": [-10.2, -10.5, 2.4, 0.5, 0.0, 0.0]}, "relaxation_volume_Å3": {"HSE06": -2.3, "DD-r²SCAN": -4.0, "r²SCAN": -3.1}, "relaxation_volume_with_the_Fermi_level_at_the_conduction_band_Å3": {"HSE06": 0.2, "DD-r²SCAN": -2.5, "r²SCAN": -2.2}, "slopes_of_the_formation_energy": {"meV_per_%_of_biaxial_strain": {"(0 0 1)": {"HSE06": 155, "DD-r²SCAN": 197, "r²SCAN": 237}}, "meV_per_%_of_strain_under_uniaxial_stress": {"[1 0 0]": {"HSE06": 30, "DD-r²SCAN": 39, "r²SCAN": 47}, "[1 1 0], [0 1 0]": {"HSE06": 24, "DD-r²SCAN": 37, "r²SCAN": 45}}}}, {"charge": 2, "net_spin_μB": 1, "structure_in_HSE06": {"point_group_within_0.04_Å": "m", "in_words": "One Hf has 6 O at 2.12 to 2.16 Å, and lies 0.17 Å from a site of La, which in the perfect crystal has 7 neighbours at a mean 2.53 Å. A site of O, which in the perfect crystal has 4 neighbours at a mean 2.38 Å, is empty, with 3 La at 2.37 to 2.40 Å and 1 Hf at 2.62 Å from its middle. The host's other largest moves are O by 0.49 Å, O by 0.49 Å, O by 0.47 Å and O by 0.44 Å. The largest moments, in μB, are 0.23 on La, 0.22 on La and 0.22 on La.", "nearest_atoms_Å": ["Hf 0.00 -0.01 -1.31", "O -1.62 -0.94 -0.30", "O 0.00 1.86 -0.30", "O 1.62 -0.94 -0.30", "O 1.56 0.89 -2.51", "O -1.56 0.89 -2.51", "O 0.00 -1.81 -2.51", "La 0.00 2.25 2.07", "La 1.97 -1.13 2.06", "La -1.97 -1.13 2.06"]}, "elastic_dipole_eV": {"HSE06": [-11.5, -11.4, -1.4, 0.1, 0.0, 0.0], "DD-r²SCAN": [-13.8, -13.7, -1.9, 0.1, 0.0, 0.0], "r²SCAN": [-14.0, -13.9, -0.9, 0.2, 0.0, 0.0]}, "relaxation_volume_Å3": {"HSE06": -7.2, "DD-r²SCAN": -8.2, "r²SCAN": -7.8}, "relaxation_volume_with_the_Fermi_level_at_the_conduction_band_Å3": {"HSE06": -5.6, "DD-r²SCAN": -7.3, "r²SCAN": -7.2}, "slopes_of_the_formation_energy": {"meV_per_%_of_biaxial_strain": {"(0 0 1)": {"HSE06": 212, "DD-r²SCAN": 252, "r²SCAN": 268}}, "meV_per_%_of_strain_under_uniaxial_stress": {"[1 0 0]": {"HSE06": 38, "DD-r²SCAN": 50, "r²SCAN": 54}, "[1 1 0], [0 1 0]": {"HSE06": 35, "DD-r²SCAN": 48, "r²SCAN": 50}}}}, {"charge": 1, "net_spin_μB": 0, "structure_in_HSE06": {"point_group_within_0.1_Å": "1", "in_words": "One Hf has 5 O at 2.03 to 2.20 Å, and lies 0.31 Å from a site of La, which in the perfect crystal has 7 neighbours at a mean 2.53 Å. A site of O, which in the perfect crystal has 6 neighbours at a mean 2.73 Å, is empty, with 5 La at 2.70 to 2.81 Å and 1 Hf at 2.88 Å from its middle. The host's other largest moves are O by 0.57 Å and O by 0.37 Å.", "nearest_atoms_Å": ["Hf 0.09 -1.13 -0.88", "O 1.72 -0.01 -1.35", "O -0.16 -3.15 -1.28", "O -1.75 -0.18 -1.19", "O 0.00 -1.13 -3.00", "O 1.48 -1.99 0.59", "La 1.83 -0.03 2.39", "La -2.06 2.18 -0.65", "La 1.91 2.31 -0.68", "La -2.10 -0.07 2.44", "La -0.10 3.48 2.43"]}, "elastic_dipole_eV": {"HSE06": [-3.8, -4.7, -0.4, -0.8, -1.8, 1.2], "DD-r²SCAN": [-5.0, -5.9, -0.8, -0.7, -1.9, 1.4], "r²SCAN": [-5.3, -5.8, -0.6, -0.7, -1.8, 1.3]}, "relaxation_volume_Å3": {"HSE06": -2.6, "DD-r²SCAN": -3.3, "r²SCAN": -3.4}, "relaxation_volume_with_the_Fermi_level_at_the_conduction_band_Å3": {"HSE06": -1.7, "DD-r²SCAN": -2.9, "r²SCAN": -3.1}, "slopes_of_the_formation_energy": {"meV_per_%_of_biaxial_strain": {"(0 0 1)": {"HSE06": 81, "DD-r²SCAN": 99, "r²SCAN": 103}}, "meV_per_%_of_strain_under_uniaxial_stress": {"[1 0 0]": {"HSE06": -2, "DD-r²SCAN": 7, "r²SCAN": 10}, "[1 1 0]": {"HSE06": -11, "DD-r²SCAN": -7, "r²SCAN": -6}, "[0 1 0]": {"HSE06": 54, "DD-r²SCAN": 58, "r²SCAN": 56}}}}], "levels": [{"transition": "(+3/+2)", "above_the_valence_band_eV": {"HSE06": 4.02, "DD-r²SCAN": 4.4, "r²SCAN": 3.23}, "growth_of_its_distance_from_the_valence_band_meV_per_GPa": {"HSE06": -31, "DD-r²SCAN": -27, "r²SCAN": -29}, "growth_of_its_distance_from_the_conduction_band_meV_per_GPa": {"HSE06": 36, "DD-r²SCAN": 30, "r²SCAN": 31}}, {"transition": "(+2/+1)", "notes": ["These charges' lowest forms are different centres, on unlike sites, along unlike axes or with their parts exchanged. So this level and its shifts hold only if the defect can move from one to the other."], "above_the_valence_band_eV": {"HSE06": 4.23, "DD-r²SCAN": 4.8, "r²SCAN": 3.61}, "growth_of_its_distance_from_the_valence_band_meV_per_GPa": {"HSE06": 29, "DD-r²SCAN": 31, "r²SCAN": 28}, "growth_of_its_distance_from_the_conduction_band_meV_per_GPa": {"HSE06": -24, "DD-r²SCAN": -27, "r²SCAN": -26}}], "agreement_of_the_methods": "Each of the defect's volumes and slopes has 3 methods. Of the 20 that aren't close to zero, they differ on the sign of 2 (the volume of the charge +3 at the conduction band and the uniaxial slope for the charge +1 on [1 0 0]), and their range is a median 26% of the largest size. They agree on the order of the charges' volumes.", "series_in_HSE06": {"hydrostatic_pressure": {"volume_change_%": [-1.5, 0.0, 1.5], "pressure_GPa": [1.81, 0.0, -1.7], "band_gap_eV": [5.284, 5.28, 5.272], "charge_+3": {"change_in_formation_energy_meV": [-31, 0, 11], "the_same_at_the_conduction_band_meV": [-18, 0, -12], "mean_distance_from_Hf_to_its_6_nearest_O_Å": [2.134, 2.137, 2.14], "mean_distance_from_an_empty_site_of_O_to_its_neighbours_Å": [2.5, 2.514, 2.527]}, "charge_+2": {"change_in_formation_energy_meV": [-86, 0, 66], "the_same_at_the_conduction_band_meV": [-77, 0, 50], "mean_distance_from_Hf_to_its_6_nearest_O_Å": [2.141, 2.143, 2.146], "mean_distance_from_an_empty_site_of_O_to_its_neighbours_Å": [2.429, 2.446, 2.463]}, "charge_+1": {"change_in_formation_energy_meV": [-35, 0, 16], "the_same_at_the_conduction_band_meV": [-30, 0, 9], "mean_distance_from_Hf_to_its_5_nearest_O_Å": [2.104, 2.104, 2.104], "mean_distance_from_an_empty_site_of_O_to_its_neighbours_Å": [2.763, 2.784, 2.806]}, "(+3/+2)_above_the_valence_band_eV": [3.969, 4.023, 4.078], "(+2/+1)_between_different_centres_above_the_valence_band_eV": [4.28, 4.229, 4.18]}, "biaxial_strain_on_(0 0 1)": {"strain_%": [-2.0, -1.0, 0.0, 1.0, 2.0], "stress_GPa": [-5.24, -2.52, 0.0, 2.3, 4.39], "volume_change_per_unit_strain": 0.79, "band_gap_eV": [5.377, 5.353, 5.28, 5.163, 5.05], "rise_of_the_valence_top_beyond_its_mean_slope_meV": [62, 15, 0, 29, 56], "charge_+3": {"change_in_formation_energy_meV": [-206, -128, 0, 217, 374], "the_same_at_the_conduction_band_meV": [86, 92, 0, -133, -315], "mean_distance_from_Hf_to_its_6_nearest_O_Å": [2.131, 2.134, 2.137, 2.139, 2.141], "mean_distance_from_an_empty_site_of_O_to_its_neighbours_Å": [2.488, 2.501, 2.514, 2.524, 2.533]}, "charge_+2": {"change_in_formation_energy_meV": [-386, -204, 0, 246, 438], "the_same_at_the_conduction_band_meV": [-191, -57, 0, 13, -21], "mean_distance_from_Hf_to_its_6_nearest_O_Å": [2.136, 2.14, 2.143, 2.147, 2.15], "mean_distance_from_an_empty_site_of_O_to_its_neighbours_Å": [2.422, 2.434, 2.446, 2.457, 2.47]}, "charge_+1": {"change_in_formation_energy_meV": [-132, -73, 0, 100, 169], "the_same_at_the_conduction_band_meV": [-35, 0, 0, -17, -60], "mean_distance_from_Hf_to_its_5_nearest_O_Å": [2.101, 2.103, 2.104, 2.106, 2.107], "mean_distance_from_an_empty_site_of_O_to_its_neighbours_Å": [2.766, 2.775, 2.784, 2.793, 2.803]}, "(+3/+2)_above_the_valence_band_eV": [3.843, 3.948, 4.023, 4.053, 4.088], "(+2/+1)_between_different_centres_above_the_valence_band_eV": [4.482, 4.359, 4.229, 4.082, 3.96], "notes": ["At +2%, the two levels of the charge +2 are in reverse order, so these forms give it no stable range there, though another of its centres might."]}, "uniaxial_stress_along_[1 0 0]_unless_another_is_named": {"strain_%": [-1.0, 0.0, 1.0], "stress_GPa": [-0.83, 0.0, 0.81], "volume_change_per_unit_strain": 0.13, "band_gap_eV": [5.257, 5.28, 5.249], "rise_of_the_valence_top_beyond_its_mean_slope_meV": [35, 0, 14], "charge_+3": {"direction": ["[1 0 0]", null, "[1 1 0]"], "change_in_formation_energy_meV": [64, 0, 54], "the_same_at_the_conduction_band_meV": [-4, 0, -38], "mean_distance_from_Hf_to_its_6_nearest_O_Å": [2.136, 2.137, 2.137], "mean_distance_from_an_empty_site_of_O_to_its_neighbours_Å": [2.512, 2.514, 2.515]}, "charge_+2": {"direction": ["[1 0 0]", null, "[1 1 0]"], "change_in_formation_energy_meV": [21, 0, 53], "the_same_at_the_conduction_band_meV": [-24, 0, -9], "mean_distance_from_Hf_to_its_6_nearest_O_Å": [2.143, 2.143, 2.144], "mean_distance_from_an_empty_site_of_O_to_its_neighbours_Å": [2.443, 2.446, 2.447]}, "charge_+1": {"direction": ["[0 1 0]", null, "[1 1 0]"], "change_in_formation_energy_meV": [-20, 0, 2], "the_same_at_the_conduction_band_meV": [-42, 0, -29], "mean_distance_from_Hf_to_its_5_nearest_O_Å": [2.103, 2.104, 2.103], "mean_distance_from_an_empty_site_of_O_to_its_neighbours_Å": [2.783, 2.784, 2.787]}, "(+3/+2)_above_the_valence_band_eV": [3.981, 4.023, 4.022], "(+2/+1)_between_different_centres_above_the_valence_band_eV": [4.188, 4.229, 4.178]}}, "run_times": ["HSE06 relaxation and search for lower states of the perfect supercell, in the DFT code (120 atoms): 48 s on one H200.", "HSE06 relaxation and search for lower states, in the DFT code, 3 runs (119 atoms): 31 to 42 s each on one H100.", "HSE06 relaxations and searches for lower states under strain of the perfect supercell, in the DFT code, 5 runs (120 atoms): 47 to 87 s each on one H200.", "HSE06 relaxations and searches for lower states under strain, in the DFT code, 3 runs (119 atoms): 199 to 282 s each on one H100.", "DD-r²SCAN relaxation and search for lower states of the perfect supercell, in the DFT code (120 atoms): 39 s on one H200.", "DD-r²SCAN relaxation and search for lower states, in the DFT code, 3 runs (119 atoms): 43 to 138 s each on one H100.", "r²SCAN relaxation and search for lower states of the perfect supercell, in the DFT code (120 atoms): 177 s on 8 vCPUs (AMD EPYC).", "r²SCAN relaxation and search for lower states, in the DFT code, 3 runs (119 atoms): 395 to 1,361 s each on 8 vCPUs (AMD EPYC 9755)."]}